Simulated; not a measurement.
{"property": "the segregation of a surface solute to a step, and its effect on the step's energy", "crystal": "hcp Ru", "terrace": "(0001)", "step": "the A step (close-packed, with a square microfacet)", "guest": "Sn", "series": ["Solutes at the A step (close-packed, with a square microfacet) on Ru(0001), by the guest", "Sn as a solute at steps, by the surface and its step"], "method": "Plane-wave PAW DFT in VASP 6.6.1, in r²SCAN+rVV10, PBEsol and RPBE, with the datasets Ru and Sn_d (made for PBE), a cutoff of 400 eV and 0.3 eV of first-order Methfessel–Paxton smearing, from which the energies are extrapolated to none. In rVV10, b is 11.95. PBEsol relaxed the atoms, keeping their symmetry, until no force passed 0.018 eV/Å, with rough real-space projectors and 5 k-points in the whole zone. Each method's energy is a single point on that structure, stretched to the method's own bulk lattice, on 9 k-points in PBEsol and as dense a mesh in the others. The runs have no spin. There is no spin–orbit, zero-point or thermal term. No reconstruction was tried, though some real faces and edges have one. The slab is a (01-19) vicinal face of 138 atoms, about 5 layers thick with its lowest 69 atoms held, whose terraces are 10.5 Å wide on average, between A and B steps in turn. It has one guest in each 8.1 Å along the steps. All sites share that cell and k-mesh, and the single points have a dipole correction.", "definitions": "The guest took the place of one Ru atom in the top layer: in the terrace's middle, in the step's edge, or in its foot, which is the lower terrace's first bare row. It was also added against the step, where the next row would begin, and in each sort of hollow in the terrace's middle. Those slabs have one more Ru atom, which is counted at the bulk metal's energy, as if it came from a kink. Deeper sites, kinks and pairs of guests weren't tried, and any of them may lie lower. The binding is the lowest energy in the terrace's middle less the lowest at the step, so a positive one means that the guest gathers at steps. The ratio of occupancies is the Boltzmann factor of that alone, for dilute guests in equilibrium. The change in the step's energy is for moving one guest from the terraces to each 8.1 Å of step. Distances are PBEsol's, with the edge and the terrace's plane taken at the unrelaxed sites, and neighbours' coordinates are along the step, across it towards the lower terrace, and up from the terrace. A change in the work function is from the clean slab's, is converged only to about 0.04 eV, and is left out where a run's density hadn't settled enough for that.", "known_errors": "This method missed our check against 30 observations of whether a guest gathers at steps, which asked it to beat always guessing steps. The sign of r²SCAN+rVV10's binding was right in 27 of the 29 that it was run on, and PBEsol's and RPBE's in 28 of 30, exactly as many as by that guess. Every wrong sign was that of a binding within about 0.06 eV of zero, and r²SCAN+rVV10's for Fe in Pt compared unlike magnetic states. The test is weak: only two of the observed guests stay on terraces, several were seen as rows and not as single atoms, and it doesn't test the binding's size. Those counts are for our usual k-mesh. On a denser one, r²SCAN+rVV10's binding of S on Cu(100) goes from just under zero to 0.02 eV, which makes that sign wrong too. The cell's size is the largest numerical error that we found. In PBEsol tests of guests on Cu, Mo and Ru, terraces about 1.5 times as wide moved the binding by 0.01 to 0.12 eV, which is 5 to 40% of those over 0.1 eV. From five to seven layers, that of Cu in Mo ranged from 0.30 to 0.35 eV. From five to eight, that of In in Cu fell from 0.13 to 0.09 eV, though on a denser k-mesh only from 0.11 to 0.10. Denser meshes moved four guests' bindings by at most 0.02 eV (17%), but that of S on a thinner slab of Cu(100) from 0.03 to 0.06 eV. For 40 guests on Cu and Ag that we chose for their sensitivity to the mesh, one 1.4 times as dense each way as our usual one moved the bindings by a median of 0.03 eV and by at most 0.05 eV, and those over 0.1 eV by 4 to 30%. On Al, a mesh 1.7 times as dense each way as our usual one moved them by up to 0.05 eV, which took that of Ag from 0.25 to 0.20 eV (20%). Relaxing in each method moved those of In and O on Cu, which have no spin, by under 0.01 eV (5%). In r²SCAN+rVV10 it lowered that of Mo in Cu, whose moment differs between methods, by 0.03 eV (19%). Randomly moved starts found no lower site in four cases.", "binding_to_the_step_eV": {"r²SCAN+rVV10": 0.35, "PBEsol": 0.39, "RPBE": 0.34}, "agreement": "The methods agree on its sign, and their range is 15% of their mean.", "energies_relative_to_that_in_the_terrace_eV": {"in the edge": {"r²SCAN+rVV10": -0.35, "PBEsol": -0.39, "RPBE": -0.34}, "in the foot": {"r²SCAN+rVV10": 0.8, "PBEsol": 0.79, "RPBE": 0.71}, "added against the step": {"r²SCAN+rVV10": -0.32, "PBEsol": -0.34, "RPBE": -0.33}, "added on the terrace": {"r²SCAN+rVV10": 0.78, "PBEsol": 0.76, "RPBE": 0.59}}, "lowest_at_the_step": {"r²SCAN+rVV10": "in the edge, or added against the step, within 0.05 eV", "PBEsol": "in the edge, or added against the step, within 0.05 eV", "RPBE": "in the edge, or added against the step, within 0.05 eV"}, "check_of_the_k_mesh": "On the relaxations' mesh, which is about 1.5 times as coarse each way, PBEsol's binding changes by +30 meV (8%), and its energies relative to the terrace by up to 50 meV. The values' own mesh usually errs by much less.", "log10_of_the_ratio_of_the_best_step_site's_occupancy_to_the_best_terrace_site's": {"25 °C": {"r²SCAN+rVV10": 5.9, "PBEsol": 6.6, "RPBE": 5.7}, "200 °C": {"r²SCAN+rVV10": 3.7, "PBEsol": 4.2, "RPBE": 3.6}, "400 °C": {"r²SCAN+rVV10": 2.6, "PBEsol": 2.9, "RPBE": 2.5}}, "change_in_the_step's_energy_at_this_coverage_meV_per_ang": {"r²SCAN+rVV10": -43, "PBEsol": -48, "RPBE": -41}, "clean_A_and_B_steps_mean_energy_from_thicker_slabs_meV_per_ang": {"r²SCAN+rVV10": 229, "PBEsol": 230, "RPBE": 187}, "sites": [{"site": 1, "place": "in the terrace", "nearest_atoms": "6 Ru of the terrace at 2.80 to 2.81 Å and 3 Ru beneath the surface at 2.94 to 2.96 Å", "above_the_terrace's_plane_ang": 0.36, "energy_relative_to_that_in_the_terrace_eV": {"r²SCAN+rVV10": 0.0, "PBEsol": 0.0, "RPBE": 0.0}, "neighbours_from_the_guest_ang": ["Ru 1.39 -2.40 -0.39", "Ru -1.39 -2.40 -0.39", "Ru 1.37 2.42 -0.44", "Ru 2.78 -0.01 -0.41", "Ru -2.78 -0.01 -0.41", "Ru -1.37 2.42 -0.44", "Ru 0.00 -1.55 -2.50", "Ru 1.34 0.78 -2.51", "Ru -1.34 0.78 -2.51"]}, {"site": 2, "place": "in the edge", "nearest_atoms": "2 Ru of the edge at 2.77 Å, 1 Ru of the foot at 2.84 Å, 2 Ru of the terrace at 2.84 Å and 2 Ru beneath the surface at 2.85 Å", "beyond_the_edge_ang": 0.05, "above_the_edge_ang": 0.23, "energy_relative_to_that_in_the_terrace_eV": {"r²SCAN+rVV10": -0.35, "PBEsol": -0.39, "RPBE": -0.34}, "neighbours_from_the_guest_ang": ["Ru 2.74 -0.16 -0.33", "Ru -2.74 -0.16 -0.33", "Ru -1.39 -2.46 -0.30", "Ru 1.39 -2.46 -0.30", "Ru 0.00 1.55 -2.38", "Ru -1.34 -0.83 -2.38", "Ru 1.34 -0.83 -2.38"]}, {"site": 3, "place": "in the foot", "nearest_atoms": "1 Ru of the edge at 2.66 Å, 2 Ru of the terrace at 2.73 Å, 2 Ru of the foot at 2.78 Å and 5 Ru beneath the surface at 2.88 to 3.07 Å", "beyond_the_edge_ang": 1.7, "above_the_edge_ang": -1.67, "energy_relative_to_that_in_the_terrace_eV": {"r²SCAN+rVV10": 0.8, "PBEsol": 0.79, "RPBE": 0.71}, "neighbours_from_the_guest_ang": ["Ru 0.00 -2.01 1.74", "Ru 1.39 2.30 -0.50", "Ru -1.39 2.30 -0.50", "Ru 2.75 -0.13 -0.43", "Ru -2.75 -0.13 -0.43", "Ru -1.35 -2.51 -0.43", "Ru 1.35 -2.51 -0.43", "Ru 1.35 0.63 -2.58", "Ru -1.35 0.63 -2.58", "Ru 0.00 -1.68 -2.57"]}, {"site": 4, "place": "added against the step", "nearest_atoms": "1 Ru of the terrace at 2.74 Å, 2 Ru of the foot at 2.75 Å and 2 Ru of the edge at 2.80 Å", "beyond_the_edge_ang": 2.32, "above_the_edge_ang": 0.08, "energy_relative_to_that_in_the_terrace_eV": {"r²SCAN+rVV10": -0.32, "PBEsol": -0.34, "RPBE": -0.33}, "neighbours_from_the_guest_ang": ["Ru 0.00 1.61 -2.21", "Ru -1.39 -0.78 -2.24", "Ru 1.39 -0.78 -2.24", "Ru 1.35 -2.44 -0.16", "Ru -1.35 -2.44 -0.16"]}, {"site": 5, "place": "added on the terrace, in an hcp hollow", "nearest_atoms": "3 Ru of the terrace at 2.68 to 2.69 Å", "above_the_terrace's_plane_ang": 2.1, "energy_relative_to_that_in_the_terrace_eV": {"r²SCAN+rVV10": 0.78, "PBEsol": 0.76, "RPBE": 0.59}, "neighbours_from_the_guest_ang": ["Ru 1.40 0.79 -2.15", "Ru -1.40 0.79 -2.15", "Ru 0.00 -1.64 -2.13"]}, {"site": 6, "place": "added on the terrace, in an fcc hollow", "nearest_atoms": "3 Ru of the terrace at 2.69 to 2.74 Å", "above_the_terrace's_plane_ang": 2.17, "energy_above_this_place's_lowest_in_the_relaxations_eV": {"PBEsol": 0.1}}], "clean_slab_in_PBEsol": {"work_function_eV": 4.86, "atom_of_the_terrace": {"neighbours_within_3.1_ang": 9, "filled_d_states'_centre_relative_to_the_Fermi_level_eV": -2.71}, "atom_of_the_foot": {"neighbours_within_3.1_ang": 10, "filled_d_states'_centre_relative_to_the_Fermi_level_eV": -2.84}, "atom_of_the_edge": {"neighbours_within_3.1_ang": 7, "filled_d_states'_centre_relative_to_the_Fermi_level_eV": -2.55}}, "bulk_lattices_ang": {"r²SCAN+rVV10": {"a": 2.701, "c": 4.253}, "PBEsol": {"a": 2.687, "c": 4.235}, "RPBE": {"a": 2.728, "c": 4.299}}, "run_times": ["r²SCAN+rVV10 fit of a bulk lattice, in VASP (2 atoms): 517 s on 16 vCPUs (AMD EPYC).", "PBEsol fit of a bulk lattice, in VASP (2 atoms): 189 s on 16 vCPUs (AMD EPYC).", "RPBE fit of a bulk lattice, in VASP (2 atoms): 158 s on 16 vCPUs (AMD EPYC).", "PBEsol relaxation of a slab, in VASP, 10 runs (46 to 139 atoms): 730 to 4,348 s each on 32 vCPUs (AMD EPYC).", "PBEsol single point of a slab, in VASP, 10 runs (138 to 139 atoms): 1,377 to 4,052 s each on 32 vCPUs (AMD EPYC).", "r²SCAN+rVV10 single point of a slab, in VASP, 8 runs (138 to 139 atoms): 3,276 to 4,961 s each on 32 vCPUs (AMD EPYC, Intel Xeon).", "RPBE single point of a slab, in VASP, 8 runs (138 to 139 atoms): 1,452 to 2,960 s each on 32 vCPUs (AMD EPYC, Intel Xeon)."]}